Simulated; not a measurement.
{"material": "Ia-3 Pr₂O₃(110) on Fm-3m K₂SiF₆(110)", "family": "junctions of semiconductors and insulators", "design": {"substrate": "K2SiF6", "film": "Pr2O3 Ia-3", "fit": 1}, "method": "One abrupt interface between two stoichiometric slabs in vacuum, at 0 K, with the film strained to the substrate. Indices are on the axes of each space group's standard setting. Each crystal was relaxed beforehand in r²SCAN+rVV10 in VASP. The learned potential PET-MAD ranked its faces and endings, and with D3 chose the arrangement, and but for magnetic metals and some other magnets set the film's thinning and inner displacements and each slab's far face, which DFT holds as they are. r²SCAN+rVV10 in our DFT code (PAW, 480 eV, dipole correction) relaxed up to 6 Å on each side of the interface, and the same atoms of each slab alone, for up to three pairs of endings. The values are those of the pair with the highest work of separation less the cost of its two cuts, which is the potential's less what the bare slabs gain in DFT. Band edges are those of the unstrained bulk crystals in HSE06, plus any spin–orbit shift from r²SCAN in VASP, lined up by the atoms' potentials in each slab's middle, and followed to the interface along any field there.", "check_against_measurements": {"summary": "The valence offsets were compared with published measurements on 103 pairs, whatever face was measured, and the conduction offsets on 40, many of them derived from measured gaps. They were 0.91 and 0.93 eV off (root mean square). Half of the valence offsets were within 0.38 eV, but 19 missed by over 1 eV, and the worst by 3.9 eV. Sorted afterwards, those with a face that is said to be made neutral by a partly filled plane, or with a warning of a field, did no better than predicting no change, and those with a gap of over 6 eV were about 1.2 eV off. The work and the dipole are unchecked. About a fifth of the library was added after this comparison: most of its magnets, ordered alloys and semimetals, every crystal of over 24 atoms, and those with Pr, Nd or a noble gas.", "properties": {"valence offset": {"bar": "missed, with a mean error in a change of 0.92 eV, against a bar of 0.35 and 1.76 for predicting no change", "least_change_taken_as_resolved": "0.95 eV"}, "conduction offset": {"bar": "missed, with a mean error in a change of 0.70 eV, against a bar of 0.35 and 1.42 for predicting no change", "least_change_taken_as_resolved": "0.95 eV"}}}, "known_limit": "Our DFT code often warns that a k-mesh, which is shifted off Γ, lacks the crystal's symmetry. For 107 bulk crystals with that warning, the HSE06 gaps were within 0.1 eV of VASP's. Its effect on the slabs is untested.", "warnings": ["The 4f electrons of Pr are held in the core, as for a trivalent atom, by pslibrary's PAW files with an added f projector that was set by agreement with VASP.", "Only those faces of Pr₂O₃ that have small cells were tried, so it may have one of lower energy.", "In real Pr₂O₃, 4f levels can lie inside this gap, which may then be narrower by over 1 eV, with a higher valence edge, and neither code has them.", "Nothing tests how far the two crystals would react in time, or whether this interface could be grown. Other faces, endings or oxygen contents can give very different values."], "substrate": {"formula": "K2SiF6", "space_group": "Fm-3m", "lattice_lengths_A": [7.905, 7.905, 7.905], "face": "(110)", "cells_in_the_ending": 1, "outer_planes_before_relaxing": "F₂, K₂SiF₂ at 1.2 Å, F₂ at 2.4 Å, F₂ at 2.8 Å", "on_the_relaxed_bare_face": "each element's outermost atom lies at a depth of 0.0 Å for F, 1.1 Å for Si and 1.2 Å for K", "hse06_gap_eV": 10.2, "r2scan_rvv10_gap_without_spin_orbit_coupling_eV": 8.76, "spin_orbit_coupling_included": false, "bare_ionisation_energy_eV": 10.39, "bare_electron_affinity_eV": 0.18}, "film": {"formula": "Pr2O3", "space_group": "Ia-3", "lattice_lengths_A": [11.216, 11.216, 11.216], "face": "(110)", "cells_in_the_ending": 1, "outer_planes_before_relaxing": "Pr₃O₃, PrO₃ at 0.4 Å, PrO₃ at 2.0 Å, Pr₃O₂ at 2.3 Å", "on_the_relaxed_bare_face": "each element's outermost atom lies at a depth of 0.0 Å for Pr and 0.0 Å for O", "note": "The lattice lengths are the unstrained crystal's, and the bare levels the strained film's.", "hse06_gap_eV": 5.04, "r2scan_rvv10_gap_without_spin_orbit_coupling_eV": 4.01, "spin_orbit_coupling_included": true, "bare_ionisation_energy_eV": 5.36, "bare_electron_affinity_eV": 0.32}, "fit": "1 cell of Pr₂O₃(110) on 2 of K₂SiF₆(110), with [1-11] along [1-1-2], in 88.4 Å² and 226 atoms; the film is strained by −0.3% and −0.3% in the plane and +0.4% along its normal", "values": {"valence_offset_eV": 4.22, "conduction_offset_eV": -0.94, "work_of_separation_J_per_m2": 0.53, "shortest_distance_across_A": 2.48, "interface_dipole_eV": -0.8, "alignment": "straddling (type I), with the lower conduction edge in Pr₂O₃ and the higher valence edge in Pr₂O₃"}, "standard_errors": {"valence_offset_eV": 0.01, "conduction_offset_eV": 0.01, "interface_dipole_eV": 0.1}, "definitions": {"valence_offset_eV": "The film's valence edge less the substrate's.", "conduction_offset_eV": "The film's conduction edge less the substrate's.", "work_of_separation_J_per_m2": "The energy to part the interface into two relaxed slabs, with the film still strained.", "shortest_distance_across_A": "The shortest distance between an atom of the substrate and one of the film.", "interface_dipole_eV": "How far joining raises the film's levels against the substrate's, from where a common vacuum level puts them.", "standard_errors": "Rough allowances for tied endings, a field in a slab, charge in r²SCAN's bands or a semimetal's gap on the k-mesh. They aren't statistical, and leave out the method's own error."}, "search": ["the learned potential PET-MAD, with D3's dispersion, relaxed 32 placings of 2 pairs of endings, and has a work of separation of 0.66 J/m² for this one", "K₂SiF₆ ends, before relaxing and in one cell of its face, in F₂, K₂SiF₂ at 1.2 Å, F₂ at 2.4 Å, F₂ at 2.8 Å", "Pr₂O₃ ends, before relaxing and in one cell of its face, in Pr₃O₃, PrO₃ at 0.4 Å, PrO₃ at 2.0 Å, Pr₃O₂ at 2.3 Å", "the potential has no spin, and was given La in place of Pr"], "other_endings": ["in the same DFT with Pr₂O₃ ending in PrO₃, Pr₃O₂ at 0.4 Å, O at 0.6 Å, Pr₃O₃ at 2.2 Å, which ranks 0.00 J/m² behind: valence offset +4.20 eV, conduction offset −0.95 eV, dipole −0.61 eV and work of separation 0.52 J/m², with a bare ionisation energy of 5.57 eV for Pr₂O₃ and Pr–F nearest across (its joined cell's furthest atom, of K, moved 0.63 Å)", "another pair of endings ties with the first, in this ranking or in the potential's alone, so its values could have come first"], "bonding": "shortest distance across 2.48 Å (Pr–F, the film's atom first); contacts within 1.17 times their covalent radii and 0.7 Å of both atoms' shortest: Pr–F 4.5 per nm² at 2.48–2.70 Å, O–K 3.4 per nm² at 2.70–2.82 Å", "structure": {"cell_A": [[5.589, 7.905, 0.0], [-5.589, 7.905, 0.0], [0.0, 0.0, 53.76]], "symbols": "F F K K Si F F F F F F K K Si F F F F F F K K Si F F F F F F K K Si F F F F F F K K Si F F F F F F K K Si F F F F F F K K Si F F F F F F K K Si F F F F F F K K Si F F F F F F K K Si F F F F F F K K Si F F F F F F K K Si F F F F F F K K Si F F F F F F K K Si F F F F O Pr O O Pr Pr O O Pr O Pr O O O Pr Pr O O O Pr O Pr O O Pr Pr O O Pr O Pr O O O Pr Pr O O O Pr O Pr O O Pr Pr O O Pr O Pr O O O Pr Pr O O O Pr O Pr O O Pr Pr O O Pr O Pr O O O Pr Pr O O O Pr O Pr O O Pr Pr O O Pr O Pr O O O Pr Pr O O O Pr", "substrate_atoms": 126, "positions_from_the_learned_potential_A": [[-1.23, 7.91, 7.06], [-4.37, 7.91, 7.06], [-2.8, 9.78, 8.27], [2.79, 6.04, 8.27], [-0.0, 7.91, 8.2], [-0.0, 6.21, 8.25], [-0.01, 1.7, 8.25], [-4.4, 7.91, 9.44], [-1.19, 7.91, 9.44], [1.6, 3.95, 9.8], [-1.61, 11.86, 9.8], [-0.0, 13.86, 11.04], [-0.0, 1.95, 11.05], [2.79, 3.95, 11.01], [-2.8, 10.17, 11.01], [2.79, 5.65, 11.01], [-1.6, 11.86, 12.2], [1.59, 3.95, 12.2], [-1.2, 7.9, 12.68], [-4.39, 7.9, 12.68], [-2.79, 9.88, 13.88], [2.79, 5.93, 13.88], [0.0, 0.0, 13.88], [-0.0, 14.11, 13.88], [-0.0, 9.6, 13.88], [-4.39, 7.9, 15.08], [-1.2, 7.9, 15.08], [1.59, 3.95, 15.48], [-1.59, 11.86, 15.48], [-0.0, 5.93, 16.68], [-0.0, 9.88, 16.68], [2.79, 3.95, 16.68], [-2.79, 10.16, 16.68], [2.79, 5.65, 16.68], [-1.59, 11.86, 17.88], [1.59, 3.95, 17.88], [-1.2, 7.9, 18.27], [-4.39, 7.9, 18.27], [-2.79, 9.88, 19.47], [2.79, 5.93, 19.47], [0.0, 0.0, 19.47], [0.0, 6.21, 19.47], [-0.0, 1.7, 19.47], [-4.39, 7.9, 20.67], [-1.2, 7.9, 20.67], [1.63, 3.97, 21.29], [-1.57, 11.88, 21.31], [0.01, 5.91, 22.21], [0.03, 2.01, 22.22], [-2.77, 11.86, 22.49], [-2.77, 10.17, 22.49], [2.82, 5.65, 22.52], [-1.59, 11.86, 23.72], [1.62, 3.94, 23.71], [-1.17, 7.78, 23.76], [-4.3, 8.1, 24.04], [-2.72, 9.88, 25.32], [2.81, 5.93, 25.3], [-0.02, 0.14, 25.09], [-0.02, 6.11, 25.05], [-0.01, 1.82, 25.28], [-4.53, 7.93, 26.43], [-1.33, 7.78, 26.12], [4.36, 7.91, 7.06], [1.22, 7.91, 7.06], [2.79, 9.78, 8.27], [-2.8, 6.04, 8.27], [5.59, 7.91, 8.2], [-0.0, 14.12, 8.25], [-0.01, 9.61, 8.25], [1.19, 7.91, 9.44], [4.4, 7.91, 9.44], [1.6, 11.86, 9.8], [-1.61, 3.95, 9.8], [-0.0, 5.96, 11.04], [-0.0, 9.85, 11.05], [2.79, 11.86, 11.01], [2.79, 10.17, 11.01], [-2.8, 5.65, 11.01], [-1.6, 3.95, 12.2], [1.59, 11.86, 12.2], [4.39, 7.9, 12.68], [1.2, 7.9, 12.68], [2.79, 9.88, 13.88], [-2.79, 5.93, 13.88], [-0.0, 7.9, 13.88], [-0.0, 6.21, 13.88], [-0.0, 1.7, 13.88], [1.2, 7.9, 15.08], [4.39, 7.9, 15.08], [1.59, 11.86, 15.48], [-1.59, 3.95, 15.48], [-0.0, 13.83, 16.68], [-0.0, 1.98, 16.68], [2.79, 11.86, 16.68], [2.79, 10.16, 16.68], [-2.79, 5.65, 16.68], [-1.59, 3.95, 17.88], [1.59, 11.86, 17.88], [4.39, 7.9, 18.27], [1.2, 7.9, 18.27], [2.79, 9.88, 19.47], [-2.79, 5.93, 19.47], [-0.0, 7.9, 19.47], [0.0, 14.11, 19.47], [0.0, 9.6, 19.47], [1.2, 7.9, 20.67], [4.39, 7.9, 20.67], [1.56, 11.86, 21.21], [-1.62, 3.95, 21.23], [-0.03, 13.89, 22.25], [-0.02, 9.85, 22.22], [2.75, 11.85, 22.4], [2.75, 10.16, 22.42], [-2.84, 5.64, 22.42], [-1.67, 3.94, 23.65], [1.54, 11.85, 23.62], [4.48, 8.13, 23.83], [1.23, 7.82, 23.87], [2.67, 9.81, 25.11], [-2.9, 6.0, 25.04], [-0.03, 7.8, 24.98], [-0.02, 14.26, 25.01], [-0.07, 9.5, 25.01], [1.08, 7.85, 26.25], [4.24, 7.97, 26.17], [-1.62, 11.65, 46.7], [-2.85, 6.09, 46.67], [-1.38, 7.88, 46.64], [3.45, 7.66, 46.51], [-2.92, 9.77, 46.43], [2.66, 9.74, 46.44], [1.75, 11.88, 46.44], [1.07, 3.58, 46.17], [2.59, 5.51, 46.25], [-4.28, 7.69, 46.09], [-0.12, 11.58, 44.9], [4.12, 9.94, 44.72], [-1.86, 5.74, 44.64], [1.23, 9.49, 44.69], [-0.46, 7.79, 44.5], [5.11, 7.74, 44.59], [1.18, 6.06, 44.39], [-1.83, 9.86, 44.38], [-1.47, 13.49, 44.41], [-0.16, 4.01, 44.27], [-4.43, 7.72, 42.8], [2.58, 9.95, 42.7], [1.01, 11.89, 42.73], [1.47, 3.67, 42.56], [2.62, 5.79, 42.49], [-2.99, 5.8, 42.49], [3.75, 7.91, 42.44], [-1.41, 7.62, 42.27], [-2.97, 9.54, 42.27], [-1.57, 3.85, 42.19], [-0.19, 15.46, 40.71], [1.03, 6.0, 40.64], [1.46, 9.64, 40.61], [-1.56, 13.39, 40.54], [0.13, 11.74, 40.46], [0.11, 3.83, 40.48], [-1.56, 10.06, 40.39], [-4.11, 5.89, 40.32], [1.04, 1.63, 40.31], [-0.22, 8.0, 40.23], [-1.56, 3.74, 38.79], [2.58, 6.02, 38.73], [4.17, 7.93, 38.7], [-1.87, 7.61, 38.57], [2.59, 9.74, 38.48], [-3.0, 9.74, 38.48], [1.45, 3.96, 38.39], [1.01, 11.55, 38.26], [-2.99, 5.55, 38.23], [1.16, 7.83, 38.17], [-0.19, 3.58, 36.73], [-1.44, 9.94, 36.65], [3.71, 5.68, 36.64], [-4.43, 9.42, 36.57], [5.06, 7.73, 36.5], [-0.52, 7.74, 36.48], [1.16, 13.99, 36.42], [3.72, 9.84, 36.35], [-1.43, 5.57, 36.32], [-0.22, 11.92, 36.25], [1.17, 7.7, 34.81], [-3.03, 9.95, 34.73], [1.01, 3.97, 34.71], [1.46, 11.57, 34.59], [-3.0, 5.78, 34.5], [2.59, 5.79, 34.5], [-1.87, 7.9, 34.4], [4.18, 7.6, 34.28], [2.62, 9.53, 34.26], [-1.57, 11.77, 34.18], [-0.18, 7.56, 32.69], [1.04, 13.89, 32.67], [-4.1, 9.64, 32.62], [-1.55, 5.48, 32.58], [0.14, 3.82, 32.44], [0.09, 11.7, 32.45], [4.06, 10.05, 32.45], [1.51, 5.88, 32.33], [1.06, 9.54, 32.35], [5.4, 7.98, 32.27], [-1.53, 11.6, 30.7], [-2.97, 5.95, 30.68], [-1.43, 7.9, 30.7], [3.77, 7.64, 30.56], [-3.0, 9.73, 30.38], [2.62, 9.8, 30.4], [1.39, 11.88, 30.39], [0.96, 3.65, 30.19], [2.6, 5.59, 30.14], [-4.42, 7.78, 30.16], [-0.26, 11.45, 28.67], [-1.28, 2.06, 28.72], [-1.8, 5.53, 28.68], [1.0, 9.43, 28.84], [-0.48, 7.76, 28.52], [5.08, 7.76, 28.58], [1.06, 5.98, 28.52], [-1.9, 9.85, 28.32], [-1.26, 13.53, 28.38], [-0.22, 4.07, 28.24]], "relaxed_positions_A": [[-1.23, 7.91, 7.06], [-4.37, 7.91, 7.06], [-2.8, 9.78, 8.27], [2.79, 6.04, 8.27], [-0.0, 7.91, 8.2], [-0.0, 6.21, 8.25], [-0.01, 1.7, 8.25], [-4.4, 7.91, 9.44], [-1.19, 7.91, 9.44], [1.6, 3.95, 9.8], [-1.61, 11.86, 9.8], [-0.0, 13.86, 11.04], [-0.0, 1.95, 11.05], [2.79, 3.95, 11.01], [-2.8, 10.17, 11.01], [2.79, 5.65, 11.01], [-1.6, 11.86, 12.2], [1.59, 3.95, 12.2], [-1.2, 7.9, 12.68], [-4.39, 7.9, 12.68], [-2.79, 9.88, 13.88], [2.79, 5.93, 13.88], [0.0, 0.0, 13.88], [0.0, 14.11, 13.88], [0.0, 9.6, 13.88], [-4.39, 7.9, 15.08], [-1.2, 7.9, 15.08], [1.59, 3.95, 15.48], [-1.59, 11.86, 15.48], [0.0, 5.93, 16.68], [0.0, 9.88, 16.68], [2.79, 3.95, 16.68], [-2.79, 10.16, 16.68], [2.79, 5.65, 16.68], [-1.59, 11.86, 17.88], [1.59, 3.95, 17.88], [-1.2, 7.9, 18.27], [-4.39, 7.9, 18.27], [-2.79, 9.88, 19.47], [2.79, 5.93, 19.47], [0.0, 0.0, 19.47], [0.0, 6.21, 19.47], [0.0, 1.7, 19.47], [-4.39, 7.9, 20.67], [-1.2, 7.9, 20.67], [1.62, 3.94, 21.18], [-1.57, 11.86, 21.2], [0.05, 5.87, 22.23], [0.05, 2.04, 22.25], [-2.78, 11.87, 22.41], [-2.77, 10.18, 22.39], [2.8, 5.64, 22.37], [-1.59, 11.88, 23.61], [1.6, 3.95, 23.6], [-1.2, 7.76, 23.66], [-4.26, 8.07, 24.0], [-2.73, 9.92, 25.41], [2.72, 5.83, 25.98], [-0.0, 0.11, 25.02], [-0.01, 6.13, 24.95], [0.01, 1.8, 25.17], [-4.53, 7.93, 26.38], [-1.34, 7.78, 26.01], [4.36, 7.91, 7.06], [1.22, 7.91, 7.06], [2.79, 9.78, 8.27], [-2.8, 6.04, 8.27], [5.59, 7.91, 8.2], [-0.0, 14.12, 8.25], [-0.01, 9.61, 8.25], [1.19, 7.91, 9.44], [4.4, 7.91, 9.44], [1.6, 11.86, 9.8], [-1.61, 3.95, 9.8], [-0.0, 5.96, 11.04], [-0.0, 9.85, 11.05], [2.79, 11.86, 11.01], [2.79, 10.17, 11.01], [-2.8, 5.65, 11.01], [-1.6, 3.95, 12.2], [1.59, 11.86, 12.2], [4.39, 7.9, 12.68], [1.2, 7.9, 12.68], [2.79, 9.88, 13.88], [-2.79, 5.93, 13.88], [0.0, 7.9, 13.88], [0.0, 6.21, 13.88], [0.0, 1.7, 13.88], [1.2, 7.9, 15.08], [4.39, 7.9, 15.08], [1.59, 11.86, 15.48], [-1.59, 3.95, 15.48], [0.0, 13.83, 16.68], [0.0, 1.98, 16.68], [2.79, 11.86, 16.68], [2.79, 10.16, 16.68], [-2.79, 5.65, 16.68], [-1.59, 3.95, 17.88], [1.59, 11.86, 17.88], [4.39, 7.9, 18.27], [1.2, 7.9, 18.27], [2.79, 9.88, 19.47], [-2.79, 5.93, 19.47], [0.0, 7.9, 19.47], [0.0, 14.11, 19.47], [0.0, 9.6, 19.47], [1.2, 7.9, 20.67], [4.39, 7.9, 20.67], [1.57, 11.85, 21.14], [-1.61, 3.95, 21.16], [-0.06, 13.86, 22.29], [-0.04, 9.88, 22.23], [2.76, 11.85, 22.34], [2.76, 10.16, 22.34], [-2.83, 5.63, 22.35], [-1.64, 3.94, 23.56], [1.55, 11.84, 23.55], [4.52, 8.1, 23.74], [1.2, 7.87, 23.75], [2.66, 9.8, 25.14], [-2.89, 5.97, 25.05], [-0.04, 7.82, 24.87], [-0.0, 14.24, 24.95], [-0.13, 9.52, 24.87], [1.06, 7.92, 26.13], [4.24, 7.96, 26.07], [-1.59, 11.66, 46.46], [-2.83, 6.1, 46.43], [-1.35, 7.89, 46.41], [3.47, 7.67, 46.27], [-2.9, 9.79, 46.2], [2.69, 9.76, 46.2], [1.78, 11.9, 46.21], [1.1, 3.6, 45.94], [2.62, 5.53, 46.01], [-4.25, 7.71, 45.86], [-0.09, 11.6, 44.66], [4.14, 9.96, 44.48], [-1.83, 5.75, 44.41], [1.26, 9.51, 44.46], [-0.43, 7.8, 44.27], [5.13, 7.76, 44.36], [1.21, 6.08, 44.16], [-1.8, 9.88, 44.15], [-1.44, 13.5, 44.18], [-0.13, 4.03, 44.04], [-4.4, 7.73, 42.56], [2.6, 9.97, 42.47], [1.03, 11.9, 42.5], [1.5, 3.69, 42.32], [2.65, 5.8, 42.26], [-2.97, 5.82, 42.25], [3.77, 7.92, 42.2], [-1.38, 7.64, 42.04], [-2.94, 9.56, 42.04], [-1.55, 3.86, 41.96], [-0.16, 15.47, 40.48], [1.05, 6.02, 40.4], [1.49, 9.66, 40.38], [-1.53, 13.41, 40.31], [0.16, 11.76, 40.23], [0.14, 3.85, 40.24], [-1.54, 10.07, 40.16], [-4.09, 5.91, 40.09], [1.06, 1.64, 40.08], [-0.19, 8.01, 39.99], [-1.54, 3.76, 38.56], [2.61, 6.04, 38.49], [4.2, 7.94, 38.47], [-1.84, 7.63, 38.34], [2.62, 9.75, 38.25], [-2.97, 9.76, 38.25], [1.48, 3.98, 38.16], [1.04, 11.57, 38.03], [-2.96, 5.57, 38.0], [1.19, 7.84, 37.93], [-0.16, 3.59, 36.5], [-1.41, 9.96, 36.42], [3.74, 5.69, 36.41], [-4.4, 9.43, 36.33], [5.09, 7.75, 36.27], [-0.49, 7.76, 36.25], [1.18, 14.0, 36.18], [3.74, 9.85, 36.11], [-1.4, 5.59, 36.09], [-0.19, 11.94, 36.02], [1.2, 7.72, 34.58], [-3.0, 9.97, 34.5], [1.04, 3.99, 34.48], [1.49, 11.58, 34.36], [-2.97, 5.8, 34.26], [2.62, 5.8, 34.26], [-1.84, 7.92, 34.17], [4.21, 7.61, 34.05], [2.65, 9.54, 34.03], [-1.54, 11.78, 33.95], [-0.15, 7.56, 32.5], [1.05, 13.93, 32.45], [-4.09, 9.65, 32.4], [-1.53, 5.48, 32.34], [0.18, 3.83, 32.27], [0.16, 11.72, 32.29], [4.08, 10.08, 32.22], [1.53, 5.9, 32.09], [1.07, 9.55, 32.12], [5.41, 8.02, 32.06], [-1.54, 11.62, 30.55], [-2.96, 6.01, 30.52], [-1.4, 7.94, 30.5], [3.75, 7.64, 30.36], [-2.99, 9.73, 30.22], [2.62, 9.81, 30.21], [1.45, 11.91, 30.21], [0.99, 3.66, 30.02], [2.61, 5.58, 29.95], [-4.41, 7.81, 29.95], [-0.27, 11.44, 28.62], [-1.31, 2.05, 28.47], [-1.81, 5.59, 28.49], [1.01, 9.44, 28.65], [-0.49, 7.78, 28.34], [5.07, 7.78, 28.44], [1.13, 5.98, 28.23], [-1.92, 9.85, 28.11], [-1.28, 13.52, 28.15], [-0.24, 4.09, 28.14]], "largest_force_eV_per_A": 0.099}, "run_times": ["structure search with the learned potential PET-MAD and D3 (226 atoms): 792 s on 16 vCPUs (AMD EPYC).", "r²SCAN+rVV10 potentials and edges of a bulk crystal in our DFT code, 2 runs (9 to 40 atoms): 5 to 12 s each on 16 vCPUs (AMD EPYC).", "HSE06 band edges of a bulk crystal in our DFT code (9 atoms): 10 s on 16 vCPUs (AMD EPYC).", "HSE06 band edges of a bulk crystal in our DFT code (40 atoms): 119 s on 60 vCPUs (AMD EPYC).", "r²SCAN+rVV10 relaxation of a slab in our DFT code, 5 runs (100 to 226 atoms): 137 to 1,318 s each on 16 vCPUs (Intel Xeon).", "r²SCAN+rVV10 single point of a slab in our DFT code, 5 runs (100 to 226 atoms): 66 to 307 s each on 16 vCPUs (Intel Xeon)."]}